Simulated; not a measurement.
{"material": "amorphous Si₇₇Mg₁₃Al₁₀ oxide", "family": "silicate, aluminate and oxynitride glasses", "design": {"Al": 10, "Mg": 13, "Sr": 0, "La": 0, "Y": 0, "Sc": 0, "Ta": 0, "Ti": 0, "nitrogen": 0}, "nominal_atomic_percent": {"Si": 27.3, "Mg": 4.61, "Al": 3.55, "O": 64.54}, "method": "One small cell of this glass, which a learned potential quenched from the melt. r²SCAN in the DFT code relaxed the atoms without spin, in a cell whose volume the potential had set, and HSE06 was run on the result. A gap lies between a cell's highest filled and lowest empty levels at Γ, so tail and defect states count. The formation energy is from the elements' crystals and O₂ and N₂ molecules, with no correction. The quench is many orders of magnitude faster than any real melt's, and the glass has no hydrogen or pores, so a deposited film may be denser or lighter. This composition may crystallise or unmix when it is really melted.", "check_against_measurements": "None of these values has been checked against measurements.", "atoms_in_the_cell": {"Al": 4, "Mg": 3, "O": 51, "Si": 21}, "shows_crystalline_order": false, "formation_energy_ev_per_atom": -2.925, "r2scan_gap_ev": 4.787, "hse06_gap_ev": 5.886, "relaxation": {"converged": true, "steps": 6, "energy_change_ev": -0.077, "largest_force_left_ev_per_angstrom": 0.057}, "structure_from_the_learned_potential": {"cubic_cell_side_angstrom": 10.459, "positions_angstrom": {"Al": [[8.965, 2.968, 1.18], [0.914, 1.975, 9.634], [0.306, 0.22, 7.621], [1.357, 8.434, 0.648]], "Mg": [[7.568, 4.99, 9.73], [10.002, 0.204, 1.261], [0.842, 3.255, 2.462]], "O": [[2.41, 0.355, 4.103], [6.901, 5.643, 8.084], [3.23, 0.926, 1.635], [5.856, 2.986, 4.759], [0.36, 2.069, 0.83], [3.689, 4.494, 4.669], [7.147, 1.08, 8.632], [9.005, 6.415, 0.149], [4.504, 0.368, 8.924], [4.948, 7.216, 7.186], [5.608, 4.955, 2.971], [5.456, 0.395, 4.002], [7.745, 1.133, 4.842], [9.996, 4.606, 1.828], [1.303, 0.997, 6.472], [7.54, 7.611, 6.373], [6.036, 5.551, 5.504], [8.419, 1.201, 0.508], [1.713, 0.46, 8.937], [9.63, 9.549, 6.999], [5.624, 1.07, 6.548], [5.222, 2.616, 1.867], [3.582, 2.7, 10.319], [8.929, 7.205, 2.598], [8.693, 9.969, 2.811], [0.849, 6.903, 1.316], [2.495, 3.631, 6.767], [9.202, 2.169, 2.813], [7.541, 4.002, 1.459], [7.736, 8.593, 0.769], [2.727, 8.877, 10.088], [1.178, 5.276, 5.181], [3.921, 9.14, 2.733], [1.22, 3.518, 9.022], [5.487, 4.587, 0.154], [3.195, 9.212, 7.483], [1.458, 2.786, 4.49], [6.513, 8.525, 3.186], [4.62, 8.675, 5.171], [1.384, 5.834, 7.774], [10.312, 0.622, 4.421], [2.442, 7.389, 5.928], [9.861, 1.299, 8.725], [3.546, 4.848, 8.836], [8.567, 7.949, 8.639], [8.57, 3.304, 9.695], [2.699, 3.509, 2.216], [10.194, 8.972, 0.006], [5.325, 2.889, 8.464], [10.14, 7.147, 6.388], [1.345, 9.654, 1.95]], "Si": [[8.403, 1.701, 9.431], [3.097, 9.948, 8.928], [6.388, 6.473, 6.836], [2.719, 10.228, 2.619], [5.166, 9.266, 3.781], [2.258, 4.051, 5.232], [8.891, 0.908, 3.749], [3.623, 2.471, 1.483], [7.937, 8.523, 2.407], [4.508, 3.782, 9.541], [3.816, 8.114, 6.459], [9.877, 6.21, 1.59], [5.31, 4.505, 4.522], [1.147, 6.481, 6.302], [8.876, 8.031, 10.192], [6.144, 1.421, 5.047], [1.275, 1.167, 4.908], [5.602, 1.308, 8.151], [2.129, 4.449, 8.133], [8.959, 8.08, 7.054], [5.975, 4.044, 1.684]]}}, "structure_relaxed_by_dft": {"cubic_cell_side_angstrom": 10.459, "positions_angstrom": {"Al": [[8.932, 2.961, 1.181], [0.946, 1.999, 9.66], [0.303, 0.245, 7.612], [1.369, 8.408, 0.643]], "Mg": [[7.568, 4.983, 9.731], [10.015, 0.19, 1.245], [0.884, 3.293, 2.425]], "O": [[2.402, 0.402, 4.059], [6.897, 5.637, 8.087], [3.249, 0.896, 1.591], [5.854, 2.967, 4.755], [0.389, 2.043, 0.859], [3.689, 4.459, 4.721], [7.167, 1.088, 8.619], [9.005, 6.409, 0.143], [4.515, 0.382, 8.95], [4.942, 7.202, 7.184], [5.591, 4.93, 2.978], [5.447, 0.397, 4.011], [7.737, 1.106, 4.87], [9.996, 4.599, 1.814], [1.312, 0.984, 6.446], [7.541, 7.611, 6.373], [6.036, 5.527, 5.517], [8.442, 1.188, 0.491], [1.731, 0.483, 8.921], [9.622, 9.563, 7.001], [5.615, 1.069, 6.565], [5.245, 2.593, 1.835], [3.55, 2.73, 10.332], [8.939, 7.217, 2.58], [8.688, 9.964, 2.797], [0.863, 6.876, 1.322], [2.417, 3.629, 6.792], [9.137, 2.166, 2.801], [7.525, 4.017, 1.441], [7.73, 8.597, 0.755], [2.724, 8.88, 10.068], [1.186, 5.3, 5.18], [3.917, 9.137, 2.742], [1.193, 3.568, 9.077], [5.48, 4.581, 0.154], [3.221, 9.234, 7.473], [1.423, 2.806, 4.493], [6.51, 8.527, 3.183], [4.638, 8.682, 5.177], [1.393, 5.862, 7.779], [10.302, 0.621, 4.398], [2.444, 7.41, 5.938], [9.883, 1.326, 8.726], [3.545, 4.846, 8.815], [8.574, 7.943, 8.639], [8.569, 3.3, 9.713], [2.739, 3.462, 2.254], [10.2, 8.945, 0.01], [5.339, 2.892, 8.494], [10.145, 7.158, 6.398], [1.359, 9.633, 1.938]], "Si": [[8.417, 1.709, 9.427], [3.114, 9.956, 8.922], [6.387, 6.462, 6.841], [2.72, 10.228, 2.597], [5.164, 9.27, 3.781], [2.232, 4.05, 5.253], [8.865, 0.901, 3.742], [3.65, 2.45, 1.487], [7.931, 8.52, 2.39], [4.494, 3.789, 9.548], [3.825, 8.116, 6.458], [9.879, 6.199, 1.575], [5.302, 4.489, 4.529], [1.152, 6.497, 6.305], [8.871, 8.022, 10.186], [6.141, 1.414, 5.066], [1.263, 1.187, 4.888], [5.614, 1.32, 8.169], [2.109, 4.465, 8.156], [8.957, 8.086, 7.052], [5.967, 4.033, 1.681]]}}, "run_times": ["a learned potential's quench at 7 K/ps in LAMMPS, 4 melts to a run, 4 runs (398 to 400 atoms): 3,305 to 3,968 s each on 4 vCPUs (AMD EPYC, Intel Xeon).", "a learned potential's quench of 6 small cells in LAMMPS (79 atoms): 277 s on 4 vCPUs (AMD EPYC).", "r²SCAN relaxation, 6 runs (79 atoms): 22 to 56 s each on 16 vCPUs (AMD EPYC, Intel Xeon).", "r²SCAN single point, 6 runs (79 atoms): 6 to 20 s each on 16 vCPUs (AMD EPYC, Intel Xeon).", "HSE06 single point, 6 runs (79 atoms): 12 to 23 s each on 16 vCPUs (AMD EPYC, Intel Xeon)."]}